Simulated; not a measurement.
{"formula": "La9Mg5Ni4", "space_group": "P4/mmm", "property": "orbital make-up of the electronic states", "method": {"name": "r²SCAN, with Löwdin's projections of the states", "program": "our DFT code", "known_error": "In our tests on 61 crystals, our DFT code and VASP agreed within 0.05 eV on a centre and 1 point on a share nine times in ten, but another choice of orbitals often changes a share by 10 to 60% of itself, and typically moves a centre by 0.1 eV, or by 0.3 for an early metal's d and 0.7 for a metal's p."}, "notes": ["Our DFT code projects the states on free atoms' orbitals, made orthogonal by Löwdin's method, and our own script averages over energy, so counts and shares are approximate.", "A shell's centre is the mean energy of the middle 80% of its filled states, over all its element's atoms, and its marks are the means around their 10% and 90% points. Its count includes its share of the bonds, so a formally empty shell has one too.", "Energies are from the Fermi level, and states are counted down to −12 eV, or −17 for La 5d. A shell may have gaps between its marks, so its centre is a mean and needn't be a level. Weight in a distant band can pull a mark far out, and the centre too.", "Densities of states are of both spins, and are converged to about 5%, except beside narrow peaks and in dips. Those at the Fermi level are averaged over about 0.1 eV, so beside a steep edge they take in its tail.", "The rest of the states lies in shells that aren't named, such as most elements' outer s, or in no orbital, as between the atoms. Most metals' empty p shells aren't projected on, so their neighbours' counts and shares take in part of that weight.", "The d shell of La is wide enough to take in part of the neighbours' states, so its weight in the filled states and at the Fermi level can be too high.", "The f shell of La is empty in the free atom, so its count is mixed in from other states, and its weight in the filled states and at the Fermi level depends much on the projection."], "values": {"filled_shells": {"La 5d": {"electrons_per_atom": 2.5, "centre_eV": -1.57, "lower_mark_eV": -3.1, "upper_mark_eV": -0.3}, "La 4f": {"electrons_per_atom": 0.2, "centre_eV": -1.23, "lower_mark_eV": -2.4, "upper_mark_eV": -0.2}, "Ni 3d": {"electrons_per_atom": 8.8, "centre_eV": -1.89, "lower_mark_eV": -2.3, "upper_mark_eV": -1.3}}, "states_at_the_fermi_level_per_eV_per_atom": 0.84, "mean_states_per_eV_per_atom_in_ranges_from_the_fermi_level": {"−1.5 to 0 eV": 0.77, "−0.3 to 0 eV": 0.81, "0 to 0.3 eV": 1.0, "0 to 1.5 eV": 1.07}, "shares_at_the_fermi_level_percent": {"La 5d": 64, "Ni 3d": 7, "La 4f": 7, "the rest": 21}, "states_at_the_fermi_level_per_eV_per_atom_of_its_element": {"La 5d": 1.08, "La 4f": 0.12, "Ni 3d": 0.28}}, "structure": {"cell": {"a": 11.339, "c": 3.868}, "sites": [["La", "1a", 0, 0, 0], ["La", "4k", 0.319, 0.319, 0.5], ["La", "4m", 0.2811, 0, 0.5], ["Mg", "1c", 0.5, 0.5, 0], ["Mg", "4n", 0.1416, 0.5, 0], ["Ni", "4j", 0.1915, 0.1915, 0]], "relaxed_in": "r²SCAN", "starting_structure": "a guess, made by putting other elements into another crystal's structure, and relaxing or resizing it with learned potentials"}, "ground_state": {"method": "r²SCAN", "program": "our DFT code", "energy_above_hull_meV_per_atom": 28, "magnetic_order": "none"}, "notes_on_the_results": {"notes": ["Within 1.5 eV of the Fermi level the density of states, per eV and atom and averaged over about 0.1 eV, is highest (1.32) at +1.15 eV. Within 1.5 eV of the Fermi level it is lowest (0.42) at −1.20 eV."]}, "run_times": {"this_property": ["Our DFT code, r²SCAN single point with density of states (18 atoms, 81 k-points, 612-point k-mesh for the density of states): 54 s on 16 vCPUs (AMD EPYC)."]}}